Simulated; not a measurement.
{"formula": "Sc3Ru3Ge2B", "space_group": "P-62m", "property": "Bader charges", "method": {"name": "r²SCAN, with Bader's analysis of the density", "program": "our DFT code", "known_error": "In our tests on over 100 crystals, our DFT code's and VASP's mean charges of an element differed by 0.01 e in the median, and by about 0.3 e at most, in perchlorates, where our DFT code's match a calculation with all the electrons."}, "notes": ["A Bader charge is not an oxidation state: in a salt it's usually smaller, and in an alloy it also counts how the atoms share the space.", "Our own script averages the atoms' charges, and gives any maximum of the density on a bond between two like atoms of a non-metal or metalloid to those atoms.", "Electrons between the atoms, as in an electride, count as an atom's unless the density has a maximum there."], "structure": {"cell": {"a": 6.869, "c": 3.272}, "sites": [["Sc", "3f", 0.3756, 0, 0], ["Ru", "3g", 0.7645, 0, 0.5], ["Ge", "2d", "1/3", "2/3", 0.5], ["B", "1a", 0, 0, 0]], "relaxed_in": "r²SCAN", "starting_structure": "a guess, made by putting other elements into another crystal's structure, and relaxing or resizing it with learned potentials"}, "values": {"mean_charges_e": {"Sc": 1.56, "Ru": -0.68, "Ge": -1.08, "B": -0.49}, "mean_basin_volumes_Å3": {"Sc": 9.8, "Ru": 18.5, "Ge": 19.9, "B": 8.9}}, "ground_state": {"method": "r²SCAN", "program": "our DFT code", "energy_above_hull_meV_per_atom": 0, "magnetic_order": "none"}, "run_times": {"this_property": ["Our DFT code, r²SCAN single point with Bader charges (9 atoms, 735 k-points): 40 s on 4 vCPUs (AMD EPYC)."]}}